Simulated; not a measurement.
{"formula": "Fr4HfS4", "space_group": "I-42m", "property": "Bader charges", "method": {"name": "r²SCAN+rVV10, with Bader's analysis of the density", "program": "our DFT code", "known_error": "In our tests on over 100 crystals, our DFT code's and VASP's mean charges of an element differed by 0.01 e in the median, and by about 0.3 e at most, in perchlorates, where our DFT code's match a calculation with all the electrons."}, "notes": ["A Bader charge is not an oxidation state: in a salt it's usually smaller, and in an alloy it also counts how the atoms share the space.", "Our own script averages the atoms' charges, and gives any maximum of the density on a bond between two like atoms of a non-metal or metalloid to those atoms.", "The values leave out spin–orbit coupling.", "The remaining notes are on the crystal's structure and ground state.", "Nearly all the compounds of Fr from which the hull is built are copies of like elements' compounds, so a missing competing phase is likelier than usual.", "The gap in r²SCAN+rVV10 is typically 20 to 30% too narrow, by our tests."], "values": {"mean_charges_e": {"Fr": 0.8, "Hf": 2.06, "S": -1.32}, "mean_basin_volumes_Å3": {"Fr": 44.5, "Hf": 13.9, "S": 40.4}}, "structure": {"cell": {"a": 7.125, "c": 14.079}, "sites": [["Fr", "8i", 0.194, 0.194, 0.3536], ["Hf", "2a", 0, 0, 0], ["S", "8i", 0.1926, 0.1926, 0.0995]], "relaxed_in": "r²SCAN+rVV10", "starting_structure": "a guess, made by putting other elements into another crystal's structure, with its cell estimated from like compounds, by learned potentials and a fit to DFT's volumes"}, "ground_state": {"method": "r²SCAN+rVV10", "program": "our DFT code", "energy_above_hull_meV_per_atom": 8, "magnetic_order": "none"}, "run_times": {"this_property": ["Our DFT code, r²SCAN+rVV10 single point with Bader charges (9 atoms, 147 k-points): 84 s on 4 vCPUs (Intel Xeon)."]}}